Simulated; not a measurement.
{"material": "amorphous Ge₃₄Se₆₆", "family": "chalcogenide glasses", "design": {"Ge": 34, "As": 0, "Sb": 0, "Si": 0, "Ga": 0, "chalcogens": {"Se": 100}}, "nominal_atomic_percent": {"Ge": 34, "Se": 66.0}, "method": "One small cell of this glass, which a learned potential quenched from the melt. r²SCAN-D3 in the DFT code relaxed the atoms without spin, in a cell whose volume the potential had set, and HSE06 was run on the result. A gap lies between a cell's highest filled and lowest empty levels at Γ. The gap without tail states leaves about four orbitals per hundred atoms out of each band. The formation energy is from the elements' crystals, with no correction. The quench is many orders of magnitude faster than any real melt's, and the glass has no hydrogen or pores, so a deposited film may be denser or lighter. This composition may crystallise or unmix when it is really melted. In tests r²SCAN-D3 lowered the potential's resting cells by 20 to 75 meV/atom, so the potential's structures are approximate.", "check_against_measurements": "None of these values has been checked against measurements.", "atoms_in_the_cell": {"Ge": 27, "Se": 53}, "shows_crystalline_order": false, "formation_energy_ev_per_atom": -0.175, "r2scan_gap_ev": 0.782, "r2scan_gap_without_tail_states_ev": 1.687, "hse06_gap_ev": 1.229, "hse06_gap_without_tail_states_ev": 2.238, "relaxation": {"converged": true, "steps": 25, "energy_change_ev": -1.663, "largest_force_left_ev_per_angstrom": 0.056}, "structure_from_the_learned_potential": {"cubic_cell_side_angstrom": 13.697, "positions_angstrom": {"Ge": [[12.392, 3.747, 12.917], [3.152, 12.238, 6.929], [11.769, 12.446, 0.955], [1.214, 6.537, 12.421], [10.31, 2.03, 0.782], [9.368, 10.492, 4.398], [1.422, 12.923, 1.727], [9.879, 5.556, 5.953], [2.008, 8.738, 1.454], [7.286, 3.414, 13.552], [5.286, 7.119, 9.757], [0.459, 2.789, 9.745], [5.145, 1.251, 12.587], [7.059, 5.126, 6.936], [9.757, 9.269, 1.003], [12.167, 1.247, 7.899], [13.103, 5.328, 7.754], [4.463, 1.28, 1.917], [10.503, 11.731, 7.32], [5.562, 10.52, 9.017], [2.49, 5.977, 9.309], [4.432, 13.489, 9.465], [9.578, 6.511, 13.248], [1.292, 6.636, 4.278], [1.773, 10.351, 4.77], [12.911, 4.047, 5.548], [12.062, 8.574, 6.547]], "Se": [[12.371, 1.69, 5.576], [11.884, 3.417, 9.133], [9.107, 8.742, 12.501], [5.627, 9.082, 11.0], [11.986, 10.084, 0.858], [1.216, 12.602, 5.672], [2.771, 10.958, 2.366], [0.872, 3.178, 12.044], [6.454, 12.552, 10.149], [0.118, 7.739, 2.533], [12.394, 2.95, 1.465], [10.878, 6.825, 7.816], [3.515, 1.438, 10.885], [5.523, 3.782, 4.103], [5.035, 4.035, 6.399], [3.626, 7.166, 4.184], [7.326, 6.109, 9.105], [0.472, 0.546, 8.998], [10.99, 8.739, 4.439], [7.624, 5.441, 12.371], [13.055, 12.998, 2.853], [7.489, 10.269, 5.839], [0.619, 7.611, 6.41], [0.509, 7.008, 10.018], [2.99, 11.52, 9.25], [9.719, 7.027, 1.857], [3.81, 7.381, 7.916], [4.416, 0.516, 7.211], [7.398, 1.591, 12.004], [8.694, 10.212, 7.855], [11.853, 6.04, 12.48], [12.455, 10.488, 7.89], [10.486, 12.472, 5.066], [4.84, 3.229, 0.38], [4.939, 13.177, 0.448], [9.664, 13.483, 1.21], [2.184, 1.367, 2.477], [8.285, 10.615, 2.274], [10.532, 2.489, 12.145], [7.872, 6.64, 5.304], [1.194, 4.274, 4.234], [8.895, 3.596, 6.851], [4.081, 10.474, 5.728], [12.764, 13.353, 12.682], [8.577, 3.29, 1.818], [1.593, 8.937, 12.848], [5.764, 1.46, 3.879], [10.268, 0.01, 8.634], [3.936, 5.666, 11.172], [1.967, 3.909, 8.192], [11.331, 5.179, 4.17], [1.27, 12.643, 13.062], [3.834, 7.247, 1.845]]}}, "structure_relaxed_by_dft": {"cubic_cell_side_angstrom": 13.697, "positions_angstrom": {"Ge": [[12.24, 3.761, 12.672], [3.173, 12.076, 6.926], [12.074, 12.513, 0.838], [1.466, 6.745, 12.584], [10.438, 2.028, 0.709], [9.302, 10.522, 4.186], [1.779, 12.873, 1.804], [9.528, 5.561, 5.917], [2.195, 8.902, 1.439], [7.149, 3.261, 13.59], [5.188, 7.104, 10.019], [0.509, 2.839, 9.709], [5.216, 0.514, 12.606], [6.789, 5.115, 7.132], [10.018, 9.182, 0.743], [12.17, 1.3, 7.854], [12.973, 5.454, 7.863], [5.043, 1.08, 2.195], [10.43, 11.778, 7.089], [5.38, 10.571, 9.227], [2.322, 6.1, 9.458], [4.318, 13.678, 9.407], [9.407, 6.436, 13.11], [1.141, 6.648, 4.13], [1.605, 10.346, 4.777], [12.704, 4.146, 5.643], [11.827, 8.505, 6.406]], "Se": [[12.264, 1.773, 5.553], [11.858, 3.343, 9.125], [9.074, 8.665, 12.325], [5.579, 9.081, 11.181], [12.121, 10.187, 0.286], [1.227, 12.594, 5.774], [3.036, 10.919, 2.508], [0.813, 3.373, 11.968], [6.204, 12.625, 10.469], [0.204, 7.856, 2.321], [12.403, 3.259, 1.295], [10.629, 6.845, 7.691], [3.56, 1.815, 10.492], [5.251, 3.823, 4.245], [4.776, 4.022, 6.509], [3.494, 7.156, 4.203], [7.036, 5.73, 9.419], [0.566, 0.668, 8.847], [10.821, 8.684, 4.285], [7.217, 5.559, 12.843], [13.344, 12.871, 2.813], [7.361, 10.501, 5.555], [0.397, 7.551, 6.312], [0.494, 7.249, 10.292], [2.904, 11.647, 9.317], [10.07, 6.966, 1.625], [3.742, 7.459, 8.151], [4.719, 0.16, 7.08], [7.386, 1.641, 11.961], [8.639, 10.229, 7.489], [11.426, 5.876, 11.908], [12.298, 10.405, 7.713], [10.389, 12.53, 4.856], [4.91, 3.028, 0.714], [5.968, 12.944, 1.23], [9.962, 13.483, 1.32], [2.72, 1.089, 2.814], [8.465, 10.52, 1.972], [10.632, 2.144, 12.036], [7.52, 6.691, 5.469], [0.915, 4.303, 4.182], [8.688, 3.649, 7.01], [3.813, 10.093, 5.913], [13.206, 13.664, 12.787], [8.727, 3.332, 1.667], [1.988, 9.116, 12.839], [6.321, 1.718, 4.072], [10.356, 13.628, 8.556], [3.731, 5.641, 11.35], [1.797, 4.147, 8.165], [11.024, 5.081, 4.19], [1.584, 12.616, 13.154], [3.905, 7.317, 1.904]]}}, "run_times": ["a learned potential's quench at 0.5 K/ps in LAMMPS, 4 melts to a run, 4 runs (400 atoms): 6,774 to 6,803 s each on 4 vCPUs (AMD EPYC).", "a learned potential's quench of 6 small cells in LAMMPS (80 atoms): 229 s on 4 vCPUs (AMD EPYC).", "r²SCAN-D3 relaxation, 6 runs (79 to 80 atoms): 185 to 613 s each on 16 vCPUs (AMD EPYC).", "r²SCAN-D3 single point, 6 runs (79 to 80 atoms): 13 to 25 s each on 16 vCPUs (AMD EPYC, Intel Xeon).", "HSE06 single point, 6 runs (79 to 80 atoms): 43 to 56 s each on 16 vCPUs (AMD EPYC, Intel Xeon)."]}